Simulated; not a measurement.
{"formula": "SrP7", "space_group": "P2_1/c", "property": "band gap", "method": {"name": "HSE06, without phonons or spin–orbit coupling, but for the values that name the coupling", "program": "dft", "known_error": "In our tests on 150 semiconductors to which it gave 1 to 4 eV, HSE06 missed the measured gap by 0.3 eV on average, and was up to about 1 eV too narrow in ionic ones."}, "notes": ["HSE06's band edges were sought on its k-mesh, at points where the ground state's bands lie at or near their edges, and where its own levels pointed to a narrower gap. So a place that symmetry doesn't fix is usually taken from those bands, and is only rough.", "Coordinates of k are in the reciprocal axes of the conventional cell."], "values": {"band_gap_eV": 1.7, "gap_type": "indirect", "valence_top_at": "near k = (0, 0, 0.33)", "conduction_bottom_at": "near k = (0.5, 0.34, −0.05)", "least_direct_gap_eV": 1.96, "least_direct_gap_at": "near k = (0.47, 0.32, 0.04)", "band_gap_with_spin_orbit_eV": 1.69}, "structure": {"cell": {"a": 10.847, "b": 5.758, "c": 13.675, "beta": 124.22}, "sites": [["Sr", "4e", 0.2475, 0.1066, 0.2868], ["P", "4e", 0.0003, 0.537, 0.9199], ["P", "4e", 0.0432, 0.2033, 0.8699], ["P", "4e", 0.2125, 0.0526, 0.0433], ["P", "4e", 0.2157, 0.7053, 0.975], ["P", "4e", 0.3708, 0.5936, 0.277], ["P", "4e", 0.4119, 0.5638, 0.1378], ["P", "4e", 0.4167, 0.2163, 0.0708]], "relaxed_in": "r²SCAN", "starting_structure": "a guess, made by putting other elements into another crystal's structure, and relaxing or resizing it with learned potentials"}, "ground_state": {"method": "r²SCAN", "program": "dft", "energy_above_hull_meV_per_atom": 0, "band_gap_eV": 1.26, "magnetic_order": "none"}, "notes_on_the_results": {"notes": ["The gap with spin–orbit coupling is HSE06's, less the 0.01 eV that the coupling takes from the gap in r²SCAN on this structure."]}, "run_times": {"this_property": ["HSE06 single point with band energies (32 atoms, 18 k-points, bands at 10 k-points): 46 s on 32 vCPUs (AMD EPYC).", "r²SCAN+SOC single point with band energies (32 atoms, 18 k-points, with a search for the band edges over many further k-points): 45 s on 16 vCPUs (AMD EPYC).", "Together these used 37 vCPU-minutes.", "Of these, the runs added for a study of the band edges with spin–orbit coupling (methods run: r²SCAN+SOC) used 12 vCPU-minutes.", "A calculation may also rest on runs that weren't added for it."]}}